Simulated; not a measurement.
{"formula": "Ca5Sb3F", "space_group": "I4/mcm", "property": "effective masses", "method": {"name": "r²SCAN+rVV10 without spin–orbit coupling or phonons, as the bare bands' conductivity masses, averaged over each edge's carriers at 300 K", "program": "The DFT code and BoltzTraP2 26.3.1", "known_error": "In our tests against HSE06 with spin–orbit coupling, r²SCAN's mean masses were 8% off for the electrons of 12 semiconductors and 13% off for the holes of nine, which were mostly too light."}, "notes": ["A carrier's mass is the harmonic mean over directions.", "The distance to the next band is the least at one k-point, among the states within 0.1 eV of the edge.", "Spin–orbit coupling on its heavy atoms can change the masses markedly.", "Spin–orbit coupling splits a degenerate valence top, and can make the holes' density-of-states mass lighter.", "Coordinates of k are in the reciprocal axes of the conventional cell.", "The remaining notes are on the crystal's structure and ground state.", "Without spin–orbit coupling, a narrow gap in r²SCAN+rVV10 of a compound of Sb, Te, Hg or Tl can be too wide as well as too narrow.", "With spin–orbit coupling a gap in r²SCAN+rVV10 is usually too narrow, so it needn't be nearer the real one than the gap without."], "structure": {"cell": {"a": 8.442, "c": 13.827}, "sites": [["Ca", "4c", 0, 0, 0], ["Ca", "16l", 0.148, 0.648, 0.1411], ["Sb", "4a", 0, 0, 0.25], ["Sb", "8h", 0.3438, 0.8438, 0], ["F", "4b", 0, 0.5, 0.25]], "relaxed_in": "r²SCAN+rVV10", "starting_structure": "a guess, made by putting other elements into another crystal's structure, and relaxing or resizing it with learned potentials"}, "values": {"electron_mass_mₑ": 0.59, "electron_masses_by_direction_mₑ": {"in the ab plane": 0.56, "along c": 0.68}, "electron_density_of_states_mass_mₑ": 1.3, "effective_density_of_conduction_states_at_300_K_per_cm3": 3.8e+19, "conduction_bottom_at": "zone-boundary point k = (0.5, 0.5, 0)", "distance_to_the_next_conduction_band_eV": 0.32, "hole_mass_mₑ": 0.36, "hole_masses_by_direction_mₑ": {"in the ab plane": 0.26, "along c": 1.3}, "hole_density_of_states_mass_mₑ": 0.7, "effective_density_of_valence_states_at_300_K_per_cm3": 1.5e+19, "valence_top_at": "Γ", "distance_to_the_next_valence_band_eV": 0.0}, "ground_state": {"method": "r²SCAN+rVV10", "program": "dft", "energy_above_hull_meV_per_atom": 0, "magnetic_order": "none"}, "notes_on_the_results": {"notes": ["Two bands meet at the valence top."]}, "run_times": {"this_property": ["r²SCAN+rVV10 single point with band energies, 6 runs (18 atoms, 75 k-points): from 10 s (bands at 18 k-points) to 55 s (bands at 245 k-points) on 16 vCPUs (AMD EPYC), summing to 3.8 min.", "BoltzTraP2, band interpolation and Boltzmann transport (18 atoms, 4 bands, 592 irreducible k-points): 7 s on 4 vCPUs (Intel Xeon).", "Together these used 61 vCPU-minutes."]}}